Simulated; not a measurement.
{"property": "nucleation of a metal on a surface: a small cluster, flat against heaped", "metal": "Ru", "atoms": 5, "substrate": "bare ZrN(100)", "series": ["Ru clusters on bare ZrN(100), by the number of atoms", "Clusters of 5 atoms on bare ZrN(100), by the metal", "Clusters of 5 Ru atoms, by the substrate"], "slab": "The slab was cut from the bulk crystal, with 4 atomic layers. The lowest 2 are held at the bulk's places. Its cell has 104 atoms. ", "method": "Plane-wave PAW DFT, with a dipole correction, a 3×3 k-mesh and 0.15 eV of Gaussian smearing, from which the energies are extrapolated to none. r²SCAN+rVV10 (cutoff 510 eV) chose the structures. RPBE (510 eV) and PBEsol (510 eV) relaxed those again wherever they give a value, with no wider search. All are on r²SCAN+rVV10's lattice. In the DFT code each final energy had a search for lower electronic states with collinear spins, which doesn't try every magnetic order. There is no spin–orbit, zero-point or thermal term, and no vibrations were calculated. The free atom is in each method's lowest state, which needn't be the real atom's.", "search": "The learned potentials PET-MAD-S v1.6.0 and PET-OMat-S v1.0.0 (with D3) and a third one relaxed 510 random, grown and altered starts, and any that split or came within 4.3 Å of its periodic image was dropped. r²SCAN+rVV10 at 450 eV on a 2×2 k-mesh shifted off Γ began to relax 19 of their low structures, and went on with 3, of which 2 had the full settings. A potential also chose some of the relaxations' steps, but every structure here ends on DFT's own forces (at most 0.06 eV/Å, or 0.08 in the other relaxed methods).", "definitions": "A cluster is heaped if an atom sits on top of others, or stands over 1.2 Å above one and clearly further from the slab, so an upright one counts. Any other is called flat, and can be tilted, puckered or even three-dimensional. Either may be a saddle. One under which a bond of the slab has parted counts apart, as reacted. Reactions, alloying and defects weren't searched for. But for their difference, the energies are of the lower of flat and heaped, and a positive binding is a gain.", "known_errors": "This method missed our own marks against measurements. In r²SCAN+rVV10, dimers' binding on metals had a median error of 47% (0.09 eV; always guessing the measured median gives 34%), too strong in 6 of 14, with the right sign in 10 of 11 changes over 0.1 eV. Lone atoms' binding, nearly all on metals, had a median error of 26% (0.53 eV; always guessing the measured median gives 15%), too strong in 21 of 26, with the right sign in 48 of 62 changes over 0.1 eV. Whether the flat cluster of six is the lower gave the observed wetting in 50 of 59 pairs, and wrongly said 'wets' in 9 and 'does not wet' in 0, while guessing that metals alone are wetted gets 50. No nitride, silica or passivated face was among these. A search of twice the effort from another seed, on 25 random pairs of this sort, ended over 0.1 eV lower for 8 of 129 structures and as much higher for 1 (by at most 1.2 eV, or 11% of that one's binding against free atoms). It found 6 forms that the first hadn't, and missed 3. With a denser mesh (and a metal one layer thicker) or a wider sheet, the binding per atom of 12 clusters of four against free atoms moved by at most 0.09 eV (2%). Heaped less flat moved by at most 0.11 eV (10% of its mean size), but for one case whose new search missed the lowest heap, by 2.0 eV.", "doubts": ["Some of these results are doubtful; see the notes after them."], "energies_eV": {"heaped less flat, for the whole cluster (positive if flat is lower)": {"r²SCAN+rVV10": -0.93, "RPBE": -1.02, "PBEsol": -1.34}, "binding per atom, against lone adatoms": {"r²SCAN+rVV10": 0.71, "RPBE": 0.65, "PBEsol": 0.81}, "binding of the last atom, against a lone adatom": {"r²SCAN+rVV10": 1.59, "RPBE": 1.54, "PBEsol": 1.93}, "energy per atom over the bulk metal": {"r²SCAN+rVV10": 1.43, "RPBE": 1.34, "PBEsol": 1.59}, "binding per atom, against free atoms": {"r²SCAN+rVV10": 5.24, "RPBE": 4.63, "PBEsol": 6.18}, "binding against two clusters, of 3 and 2 atoms": {"r²SCAN+rVV10": 1.5, "RPBE": 1.51, "PBEsol": 1.73}}, "agreement_on_the_sign": {"heaped less flat, for the whole cluster (positive if flat is lower)": "all 3 methods agree", "binding per atom, against lone adatoms": "all 3 methods agree"}, "structures_in_r²SCAN+rVV10": {"surface_cell_ang": [[11.67, 0.0], [0.0, 11.67]], "flat": {"shape": "a line", "raised_atoms": 0, "distances_between_neighbours_ang": [2.91, 2.92, 3.06, 3.06], "each_atom's_nearest_in_the_slab_ang": ["N 1.98", "N 1.95", "N 1.94", "N 1.95", "N 1.98"], "heights_over_the_clean_slab's_highest_atom_but_H_ang": [1.7, 1.7, 1.69, 1.7, 1.7], "largest_move_of_a_slab_atom_but_H_ang": 0.25, "bader_charge_e": -2.9, "atoms'_Hirshfeld_moments_muB": [0.0, 0.0, 0.0, 0.0, 0.0], "moment_of_the_cell_muB": 0.0, "work_function_eV": 3.3, "binding_within_the_cluster_lifted_off_and_frozen_eV": 4.96, "binding_of_that_frozen_cluster_to_the_slab_eV": 20.33, "distance_to_its_periodic_image_ang": 5.3, "atoms_from_its_middle_ang": ["Ru 3.32 4.97 0.00", "Ru 1.71 2.54 0.00", "Ru 0.00 0.00 -0.01", "Ru -1.71 -2.54 0.00", "Ru -3.32 -4.97 0.00"], "nearest_slab_atoms_ang": ["N 0.00 0.00 -1.95", "N 1.78 2.67 -1.94", "N -1.78 -2.67 -1.94", "N 3.62 5.40 -1.90", "N -3.62 -5.40 -1.90", "Zr -1.35 -4.93 -1.67", "Zr 1.34 4.93 -1.67", "Zr 4.04 3.11 -1.66", "Zr -4.04 -3.11 -1.66", "Zr -2.26 -0.43 -1.65", "Zr 2.26 0.43 -1.65", "Zr -0.46 2.24 -1.65", "Zr 0.46 -2.24 -1.65", "Zr 5.83 5.83 -1.64", "Zr 3.15 7.62 -1.74", "Zr -3.15 -7.62 -1.74"]}, "heaped": {"shape": "three-dimensional", "raised_atoms": 1, "distances_between_neighbours_ang": [2.48, 2.48, 2.48, 2.48, 2.68, 2.68, 2.68, 2.68], "each_atom's_nearest_in_the_slab_ang": ["N 2.03", "N 2.03", "N 2.03", "N 2.03", "Zr 3.47"], "heights_over_the_clean_slab's_highest_atom_but_H_ang": [1.76, 1.76, 1.76, 1.76, 3.36], "largest_move_of_a_slab_atom_but_H_ang": 0.22, "bader_charge_e": -1.87, "atoms'_Hirshfeld_moments_muB": [0.5, 0.5, 0.5, 0.5, 1.0], "moment_of_the_cell_muB": 2.6, "work_function_eV": 3.81, "binding_within_the_cluster_lifted_off_and_frozen_eV": 13.02, "binding_of_that_frozen_cluster_to_the_slab_eV": 13.2, "distance_to_its_periodic_image_ang": 8.0, "atoms_from_its_middle_ang": ["Ru 1.86 0.38 -0.32", "Ru -1.86 -0.38 -0.32", "Ru -0.38 1.86 -0.32", "Ru 0.38 -1.86 -0.32", "Ru 0.00 0.00 1.28"], "nearest_slab_atoms_ang": ["N 2.29 0.46 -2.30", "N 0.46 -2.29 -2.30", "N -2.29 -0.46 -2.30", "N -0.46 2.29 -2.30", "Zr 0.00 0.00 -2.19", "Zr 2.72 -1.81 -2.04", "Zr -1.81 -2.72 -2.04", "Zr -2.72 1.81 -2.04", "Zr 1.81 2.72 -2.04", "Zr 4.47 0.90 -2.10", "Zr 0.90 -4.47 -2.10", "Zr -4.47 -0.90 -2.10", "Zr -0.90 4.47 -2.10"]}}, "lone_adatom": {"binding_against_the_free_atom_eV": {"r²SCAN+rVV10": 4.54, "RPBE": 3.98, "PBEsol": 5.37}, "in_r²SCAN+rVV10": {"each_atom's_nearest_in_the_slab_ang": ["N 1.93"], "heights_over_the_clean_slab's_highest_atom_but_H_ang": [1.65], "largest_move_of_a_slab_atom_but_H_ang": 0.29, "bader_charge_e": -0.79, "atoms'_Hirshfeld_moments_muB": [0.0], "moment_of_the_cell_muB": 0.0, "work_function_eV": 2.52}}, "free_atom's_unpaired_electrons": {"r²SCAN+rVV10": 4.0, "RPBE": 4.0, "PBEsol": 4.0}, "bulk_metal_cohesive_energy_eV": {"r²SCAN+rVV10": 6.67, "RPBE": 5.98, "PBEsol": 7.77}, "clean_slab_in_r²SCAN+rVV10": {"work_function_eV": 2.29}, "other_runs": "Those of the lone adatom, the clean slab and the other references are in this pair's record of two atoms, and each smaller cluster's in its own.", "notes_on_the_results": {"doubts": ["The program questioned the state or energy of the heaped cluster in RPBE (density_in_vacuum)."]}, "run_times": ["relaxations with a learned potential, and not DFT, 5 runs (109 atoms): 1 to 20 s each on one shared H100.", "search for a cluster's structures on the learned potential PET-MAD-S v1.6.0 (109 atoms): 560 s on 8 vCPUs (Intel Xeon).", "search for a cluster's structures on the learned potential PET-OMat-S v1.0.0 (109 atoms): 440 s on 8 vCPUs (AMD EPYC).", "r²SCAN+rVV10 points of a first look at a cluster, in the DFT code, 6 runs (109 atoms): 207 to 555 s each on 16 vCPUs (AMD EPYC, Intel Xeon).", "r²SCAN+rVV10 points of a first look at a cluster (first steps chosen on PET-OMat-S v1.0.0, corrected to them), in the DFT code, 6 runs (109 atoms): 142 to 526 s each on 16 vCPUs (AMD EPYC, Intel Xeon).", "r²SCAN+rVV10 points of a first look at a cluster (first steps chosen on PET-MAD-S v1.6.0, corrected to them), in the DFT code, 7 runs (109 atoms): 157 to 502 s each on 16 vCPUs (AMD EPYC, Intel Xeon).", "r²SCAN+rVV10 points that relax a cluster (first steps chosen on PET-MAD-S v1.6.0, corrected to them), in the DFT code (109 atoms): 932 s on 16 vCPUs (Intel Xeon).", "r²SCAN+rVV10 points that relax a cluster, with the search for lower states (first steps chosen on PET-OMat-S v1.0.0, corrected to them), in the DFT code, 2 runs (109 atoms): 1,029 to 2,075 s each on 32 vCPUs (AMD EPYC).", "RPBE points that relax a cluster, with the search for lower states (first steps chosen on PET-OMat-S v1.0.0, corrected to them), in the DFT code, 2 runs (109 atoms): 295 to 826 s each on 32 vCPUs (AMD EPYC).", "PBEsol points that relax a cluster, with the search for lower states (first steps chosen on PET-OMat-S v1.0.0, corrected to them), in the DFT code, 2 runs (109 atoms): 297 to 626 s each on 32 vCPUs (AMD EPYC).", "r²SCAN+rVV10 single points of a cluster lifted off its slab, with the search for lower states, in the DFT code, 2 runs (5 atoms): 1,631 to 4,954 s each on 8 vCPUs (Intel Xeon)."]}